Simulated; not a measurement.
{"title": "P dissolved in β-W, between its sites and at its vacancies", "series": ["Light impurities in β-W, at vacancies", "Light impurities in β-W, between the sites", "P in elemental metals, at vacancies", "P in elemental metals, between the sites"], "method": "Plane-wave PAW DFT in VASP 6.6.1, in a neutral periodic cell of the ideal crystal, of fixed size, with no spin–orbit coupling. The supercells have no spin, though PBEsol tested the guest's main structures for a moment. The learned potentials PET-OMat-S 1.0 and PET-MAD-S 1.6 proposed structures and shaped the optimiser's steps, and give none of the values. r²SCAN relaxed them with quicker settings: a coarse 2×2×2 k-mesh, a smearing of 0.2 eV, a cutoff of 400 eV, and softer PAW datasets, some with fewer semicore shells. Those also gave the guest's force constants, by central differences with the host held still. Its final energies are single points at 500 eV, with the recommended or harder datasets, on a 4×4×4 mesh in the coarse mesh's density (Harris's energy), extrapolated from a smearing of 0.1 eV to none. For those each structure was given any symmetry that it had within 0.1 Å, and stretched to those datasets' lattice, which was relaxed at 800 eV. r²SCAN+rVV10, PBEsol and RPBE gave single points at those structures on the coarse mesh, stretched to each one's own lattice (for r²SCAN+rVV10 only to first order, by the pressure), and take r²SCAN's correction for the mesh and its force constants. Each relaxed its own gases and elements.", "search": "Each potential relaxed the guest from starts all over the crystal and within 2.8 Å of each vacancy, and shook the lowest forms. r²SCAN screened the unlike low ones by single points, and relaxed the likeliest. A lower form can be missed, and the guest meets no other defect or guest. Twenty random cases were searched again, harder and from another seed but with the same potentials. They gave no lower interstitial, and one trap that was 0.04 eV lower. ", "definitions": "A solution energy is that of putting one guest atom in the crystal, in the lowest form found, and is positive where that costs energy. It's static unless it has the zero-point energies, of the guest and the gas alone. At a vacancy the guest may take the empty site or lie beside it, and the removed atom joins the host. A binding energy is that gained when an interstitial guest meets a vacancy that is already there. A solubility is the guests per host atom in equilibrium with 1 bar of each named gas, for an ideal gas and guests that don't meet. Above about −2 it only says how far the guest's activity must fall for the solution to be dilute, and any compound that the guest forms with the host would cap it. Values at a temperature count the guest's own harmonic vibrations and its equivalent places, but not the host's vibrations, expansion, melting or changes of phase, which can be worth a decade or two. A relaxation volume is the defect's swelling of the crystal at a fixed shape: the rise in the cell's pressure times its volume, over the bulk modulus for an even scaling of the perfect crystal. A free crystal's can differ much where the crystal is anisotropic or its atoms shift under pressure, and a small one even in sign. The strain energy is roughly what the even swelling would release, and hasn't been taken off.", "known_errors": "We found no sound measurement for this sort of guest and host, so these values are unchecked. In tests, a still finer mesh moved solution and binding energies by up to 0.07 eV (6%) in eight cases, harder datasets at 600 eV by up to 0.04 eV (1%) in six, and a self-consistent density moved five solution energies by up to 0.03 eV (1%). Seventeen metals' vacancies were within 3% of a second program's. The fine mesh's own correction can be 0.6 eV (20 to 60%), so the other methods, which borrow it, aren't wholly independent. The cell's size wasn't tested. Relaxation volumes come from the coarse mesh, and were up to 12% off for five interstitials, and probably about 20% for copper's vacancy, though one doubtful test gave 50%.", "host": {"name": "β-W", "structure": "A15 (the β phase)", "space_group": "Pm-3n (223)", "r²SCAN lattice constants, Å": [5.061, 5.061, 5.061], "r²SCAN bulk modulus, under a uniform stretch with no relaxation, GPa": 316, "supercell": "128 sites, about 14 Å or more from their images"}, "forms": {"as an interstitial": {"solution energy, eV": {"from P₂ gas": {"static": {"r²SCAN": 3.01, "r²SCAN+rVV10": 2.89, "PBEsol": 2.55, "RPBE": 3.03}, "with zero-point energies": {"r²SCAN": 3.08, "r²SCAN+rVV10": 2.95, "PBEsol": 2.61, "RPBE": 3.1}}, "from PH₃, leaving H₂": {"static": {"r²SCAN": 3.99, "r²SCAN+rVV10": 3.86, "PBEsol": 3.62, "RPBE": 3.84}, "with zero-point energies": {"r²SCAN": 3.83, "r²SCAN+rVV10": 3.71, "PBEsol": 3.47, "RPBE": 3.7}}}, "agreement": "r²SCAN, r²SCAN+rVV10, PBEsol and RPBE put the static solution energy from P₂ gas from 2.55 to 3.03 eV, a spread of 16% of r²SCAN's value.", "log₁₀ of the solubility in this form": {"under P₂": {"100 °C": {"r²SCAN": -46.4, "r²SCAN+rVV10": -44.7, "PBEsol": -40.1, "RPBE": -46.7}, "400 °C": {"r²SCAN": -28.0, "r²SCAN+rVV10": -27.0, "PBEsol": -24.5, "RPBE": -28.2}, "800 °C": {"r²SCAN": -19.4, "r²SCAN+rVV10": -18.8, "PBEsol": -17.2, "RPBE": -19.5}}, "under PH₃ and H₂": {"100 °C": {"r²SCAN": -52.7, "r²SCAN+rVV10": -51.0, "PBEsol": -47.8, "RPBE": -50.9}, "400 °C": {"r²SCAN": -29.1, "r²SCAN+rVV10": -28.1, "PBEsol": -26.3, "RPBE": -28.1}, "800 °C": {"r²SCAN": -18.0, "r²SCAN+rVV10": -17.4, "PBEsol": -16.3, "RPBE": -17.4}}}, "r²SCAN's lowest form": {"form": "The guest lies 1.79 Å from the nearest site, which is one of W.", "guest's nearest atoms' distances, Å": {"W": [2.23, 2.23, 2.23, 2.25, 2.25]}, "guest's Bader charge, e": -1.02, "guest's Bader volume, Å³": 13.1, "quanta of the guest's vibrations, meV": [54, 54, 64], "relaxation volume, Å³": 16.6, "strain energy of the fixed cell, eV": 0.13, "atoms around the guest (x y z from it, Å)": "W 1.58 -1.58 0.00; W -1.58 0.00 -1.58; W 0.00 1.58 1.58; W 1.30 1.30 -1.30; W -1.30 -1.30 1.30; W 1.28 -1.29 -2.56; W 2.56 1.28 1.29; W -1.29 2.56 -1.28; W -1.28 -2.56 -1.29; W 1.29 -1.28 2.56; W -2.56 1.29 1.28"}}, "at a vacancy": {"site": "W has 2 kinds of site, and its lowest vacancy found is on the Wyckoff site 6c with or without the guest.", "lone vacancy's formation energy, eV": {"r²SCAN": 3.78, "r²SCAN+rVV10": 3.92, "PBEsol": 3.84, "RPBE": 3.53}, "solution energy, with the making of the vacancy, eV": {"from P₂ gas": {"static": {"r²SCAN": 0.08, "r²SCAN+rVV10": -0.1, "PBEsol": -0.45, "RPBE": 0.28}, "with zero-point energies": {"r²SCAN": 0.1, "r²SCAN+rVV10": -0.08, "PBEsol": -0.43, "RPBE": 0.3}}, "from PH₃, leaving H₂": {"static": {"r²SCAN": 1.06, "r²SCAN+rVV10": 0.87, "PBEsol": 0.62, "RPBE": 1.09}, "with zero-point energies": {"r²SCAN": 0.86, "r²SCAN+rVV10": 0.68, "PBEsol": 0.43, "RPBE": 0.9}}}, "binding energy, eV": {"static": {"r²SCAN": 6.71, "r²SCAN+rVV10": 6.91, "PBEsol": 6.84, "RPBE": 6.28}, "with zero-point energies": {"r²SCAN": 6.76, "r²SCAN+rVV10": 6.95, "PBEsol": 6.88, "RPBE": 6.32}}, "agreement": "r²SCAN, r²SCAN+rVV10, PBEsol and RPBE put the static binding energy from 6.28 to 6.91 eV, a spread of 9% of r²SCAN's value.", "log₁₀ of the vacancies per host atom that would trap half of the guests": {"100 °C": {"r²SCAN": -91.8, "r²SCAN+rVV10": -94.5, "PBEsol": -93.4, "RPBE": -85.9}, "400 °C": {"r²SCAN": -51.3, "r²SCAN+rVV10": -52.8, "PBEsol": -52.2, "RPBE": -48.0}, "800 °C": {"r²SCAN": -32.5, "r²SCAN+rVV10": -33.4, "PBEsol": -33.1, "RPBE": -30.5}}, "log₁₀ of the solubility in this form, with vacancies in equilibrium": {"under P₂": {"100 °C": {"r²SCAN": -5.2, "r²SCAN+rVV10": -2.7, "PBEsol": 1.9, "RPBE": -7.9}, "400 °C": {"r²SCAN": -4.6, "r²SCAN+rVV10": -3.2, "PBEsol": -0.6, "RPBE": -6.1}, "800 °C": {"r²SCAN": -4.2, "r²SCAN+rVV10": -3.3, "PBEsol": -1.7, "RPBE": -5.1}}, "under PH₃ and H₂": {"100 °C": {"r²SCAN": -11.6, "r²SCAN+rVV10": -9.1, "PBEsol": -5.8, "RPBE": -12.1}, "400 °C": {"r²SCAN": -5.6, "r²SCAN+rVV10": -4.3, "PBEsol": -2.4, "RPBE": -6.0}, "800 °C": {"r²SCAN": -2.7, "r²SCAN+rVV10": -1.9, "PBEsol": -0.8, "RPBE": -3.0}}}, "in r²SCAN": {"form": "The guest is on a site of W, 0.5 Å from its centre.", "guest's nearest atoms' distances, Å": {"W": [2.45, 2.45, 2.55, 2.55, 2.71, 2.71, 3.0, 3.0, 3.13, 3.13]}, "guest's Bader charge, e": -0.88, "guest's Bader volume, Å³": 15.4, "quanta of the guest's vibrations, meV": [17, 25, 48], "relaxation volume, Å³": -2.9, "strain energy of the fixed cell, eV": 0.0, "atoms around the guest (x y z from it, Å)": "W -2.39 0.37 -0.36; W 2.39 0.36 -0.37; W 1.26 -2.19 -0.36; W -1.26 0.36 2.19; W 1.26 -0.93 2.21; W -1.26 -2.21 0.93; W 1.25 1.63 2.19; W -1.25 -2.19 -1.63; W -1.22 0.37 -2.85; W 1.22 2.85 -0.37; W -1.27 2.93 0.92; W 1.27 -0.92 -2.93"}}}, "run_times": ["a perfect crystal, relaxed in r²SCAN in VASP, 3 runs (1 to 8 atoms): 75 to 435 s each on 32 vCPUs (AMD EPYC).", "a perfect crystal, relaxed in PBEsol in VASP, 2 runs (1 to 8 atoms): 55 to 154 s each on 32 vCPUs (AMD EPYC).", "a perfect crystal, relaxed in RPBE in VASP, 2 runs (1 to 8 atoms): 168 to 237 s each on 32 vCPUs (AMD EPYC, Intel Xeon).", "a perfect crystal, relaxed in r²SCAN+rVV10 in VASP, 2 runs (1 to 8 atoms): 73 to 271 s each on 32 vCPUs (AMD EPYC).", "a reference gas, relaxed in r²SCAN in VASP, with its vibrations, 3 runs (2 to 4 atoms): 186 to 377 s each on 16 vCPUs (AMD EPYC).", "a reference gas, relaxed in PBEsol in VASP, with its vibrations, 3 runs (2 to 4 atoms): 65 to 195 s each on 16 vCPUs (AMD EPYC, Intel Xeon).", "a reference gas, relaxed in RPBE in VASP, with its vibrations, 3 runs (2 to 4 atoms): 90 to 153 s each on 16 vCPUs (AMD EPYC).", "a reference gas, relaxed in r²SCAN+rVV10 in VASP, with its vibrations, 3 runs (2 to 4 atoms): 446 to 859 s each on 16 vCPUs (AMD EPYC).", "single points in r²SCAN and r²SCAN+rVV10 in VASP, with Bader charges by critic2, and r²SCAN's levels on the fine mesh, 5 runs (127 to 129 atoms): 5,396 to 17,258 s each on 32 vCPUs (AMD EPYC, Intel Xeon).", "a PBEsol single point in VASP, on the coarse mesh, 5 runs (127 to 129 atoms): 1,743 to 2,377 s each on 16 vCPUs (AMD EPYC, Intel Xeon).", "a RPBE single point in VASP, on the coarse mesh, 5 runs (127 to 129 atoms): 2,043 to 3,009 s each on 16 vCPUs (AMD EPYC, Intel Xeon).", "a search for forms and paths with the learned potential PET-OMat-S 1.0, which only proposes structures (129 atoms): 619 s on 8 vCPUs (AMD EPYC).", "a search for forms and paths with the learned potential PET-MAD-S 1.6, which only proposes structures (129 atoms): 921 s on 8 vCPUs (AMD EPYC).", "the choice of the next runs, with any further paths from the learned potential PET-OMat-S 1.0, 6 runs: 2 s each on 4 vCPUs (AMD EPYC, Intel Xeon).", "a r²SCAN single point in VASP, to screen a proposed structure, 12 runs (127 to 129 atoms): 1,769 to 3,971 s each on 16 vCPUs (AMD EPYC, Intel Xeon).", "a r²SCAN relaxation in VASP, with the guest's force constants, 4 runs (128 to 129 atoms): 6,481 to 11,080 s each on 32 vCPUs (AMD EPYC, Intel Xeon).", "a r²SCAN search for a saddle in VASP, with the guest's force constants and a descent to its ends, 3 runs (129 atoms): 6,930 to 33,642 s each on 32 vCPUs (AMD EPYC).", "a r²SCAN search for a saddle in VASP, from an elastic band, with the guest's force constants and a descent to its ends (129 atoms): 20,620 s on 32 vCPUs (AMD EPYC).", "PBEsol single points in VASP, with and without spin, 3 runs (128 to 129 atoms): 4,374 to 5,635 s each on 16 vCPUs (AMD EPYC, Intel Xeon).", "a search for single sites' forms with the learned potential PET-MAD-S 1.6, which only proposes structures (127 atoms): 372 s on 4 vCPUs (AMD EPYC).", "a search for single sites' forms with the learned potential PET-OMat-S 1.0, which only proposes structures (127 atoms): 322 s on 4 vCPUs (AMD EPYC).", "a r²SCAN relaxation in VASP, 2 runs (127 atoms): 3,703 to 4,200 s each on 32 vCPUs (AMD EPYC).", "a search for the guest's forms at a vacancy with the learned potential PET-OMat-S 1.0, which only proposes structures (128 atoms): 142 s on 8 vCPUs (Intel Xeon).", "a search for the guest's forms at a vacancy with the learned potential PET-MAD-S 1.6, which only proposes structures (128 atoms): 444 s on 8 vCPUs (AMD EPYC)."]}